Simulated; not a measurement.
{"material": "P6₃mc GaN(11-20) on P6₃mc InN(10-10)", "family": "junctions of semiconductors and insulators", "design": {"substrate": "InN", "film": "GaN", "fit": 1}, "method": "One abrupt interface between two stoichiometric slabs in vacuum, at 0 K, with the film strained to the substrate. Indices are on the axes of each space group's standard setting. Each crystal was relaxed beforehand in r²SCAN+rVV10 in VASP. The learned potential PET-MAD ranked its faces and endings, and with D3 chose the arrangement, and but for magnetic metals and some other magnets set the film's thinning and inner displacements and each slab's far face, which DFT holds as they are. r²SCAN+rVV10 in our DFT code (PAW, 480 eV, dipole correction) relaxed up to 6 Å on each side of the interface, and the same atoms of each slab alone, for up to three pairs of endings. The values are those of the pair with the highest work of separation less the cost of its two cuts, which is the potential's less what the bare slabs gain in DFT. Band edges are those of the unstrained bulk crystals in HSE06, plus any spin–orbit shift from r²SCAN in VASP, lined up by the atoms' potentials in each slab's middle, and followed to the interface along any field there.", "check_against_measurements": {"summary": "The valence offsets were compared with published measurements on 103 pairs, whatever face was measured, and the conduction offsets on 40, many of them derived from measured gaps. They were 0.91 and 0.93 eV off (root mean square). Half of the valence offsets were within 0.38 eV, but 19 missed by over 1 eV, and the worst by 3.9 eV. Sorted afterwards, those with a face that is said to be made neutral by a partly filled plane, or with a warning of a field, did no better than predicting no change, and those with a gap of over 6 eV were about 1.2 eV off. The work and the dipole are unchecked. About a fifth of the library was added after this comparison: most of its magnets, ordered alloys and semimetals, every crystal of over 24 atoms, and those with Pr, Nd or a noble gas.", "properties": {"valence offset": {"bar": "missed, with a mean error in a change of 0.92 eV, against a bar of 0.35 and 1.76 for predicting no change", "least_change_taken_as_resolved": "0.95 eV"}, "conduction offset": {"bar": "missed, with a mean error in a change of 0.70 eV, against a bar of 0.35 and 1.42 for predicting no change", "least_change_taken_as_resolved": "0.95 eV"}}}, "warnings": ["Nothing tests how far the two crystals would react in time, or whether this interface could be grown. Other faces, endings or oxygen contents can give very different values."], "caution": "Some of these results are doubtful; see the notes after them.", "substrate": {"formula": "InN", "space_group": "P6_3mc", "lattice_lengths_A": [3.54, 3.54, 5.723], "face": "(10-10)", "cells_in_the_ending": 1, "outer_planes_before_relaxing": "InN, InN at 1.0 Å", "on_the_relaxed_bare_face": "each element's outermost atom lies at a depth of 0.0 Å for N and 0.3 Å for In", "hse06_gap_eV": 0.68, "r2scan_rvv10_gap_without_spin_orbit_coupling_eV": 0.04, "spin_orbit_coupling_included": true, "bare_ionisation_energy_eV": 5.9, "bare_electron_affinity_eV": 5.21}, "film": {"formula": "GaN", "space_group": "P6_3mc", "lattice_lengths_A": [3.182, 3.182, 5.183], "face": "(11-20)", "cells_in_the_ending": 1, "outer_planes_before_relaxing": "Ga₂N₂, Ga₂N₂ at 1.6 Å", "on_the_relaxed_bare_face": "each element's outermost atom lies at a depth of 0.0 Å for N and 0.2 Å for Ga", "note": "The lattice lengths are the unstrained crystal's, and the bare levels the strained film's.", "hse06_gap_eV": 3.2, "r2scan_rvv10_gap_without_spin_orbit_coupling_eV": 2.32, "spin_orbit_coupling_included": true, "bare_ionisation_energy_eV": 6.7, "bare_electron_affinity_eV": 3.5}, "fit": "2 cells of GaN(11-20) on 3 of InN(10-10), with [1-100] along [0001], in 60.8 Å² and 192 atoms; the film is strained by +3.8% and +2.5% in the plane and −1.6% along its normal", "values": {"valence_offset_eV": -0.7, "conduction_offset_eV": 1.81, "work_of_separation_J_per_m2": 1.83, "shortest_distance_across_A": 1.55, "interface_dipole_eV": 0.1, "alignment": "straddling (type I), with the lower conduction edge in InN and the higher valence edge in InN"}, "standard_errors": {}, "definitions": {"valence_offset_eV": "The film's valence edge less the substrate's.", "conduction_offset_eV": "The film's conduction edge less the substrate's.", "work_of_separation_J_per_m2": "The energy to part the interface into two relaxed slabs, with the film still strained.", "shortest_distance_across_A": "The shortest distance between an atom of the substrate and one of the film.", "interface_dipole_eV": "How far joining raises the film's levels against the substrate's, from where a common vacuum level puts them."}, "search": ["the learned potential PET-MAD, with D3's dispersion, relaxed 32 placings, and has a work of separation of 1.79 J/m² for this one", "InN ends, before relaxing and in one cell of its face, in InN, InN at 1.0 Å", "GaN ends, before relaxing and in one cell of its face, in Ga₂N₂, Ga₂N₂ at 1.6 Å"], "other_endings": [], "bonding": "shortest distance across 1.55 Å (N–N, the film's atom first); contacts within 1.17 times their covalent radii and 0.7 Å of both atoms' shortest: N–N 1.6 per nm² at 1.55 Å, Ga–N 3.3 per nm² at 1.94–1.95 Å, N–In 3.3 per nm² at 2.22–2.25 Å, Ga–In 1.6 per nm² at 2.45 Å", "structure": {"cell_A": [[0.0, 5.723, 0.0], [-10.621, 0.0, 0.0], [0.0, 0.0, 56.0]], "symbols": "In N In N In N In N In N In N In N In N In N In N In N In N In N In N In N In N In N In N In N In N In N In N In N In N In N In N In N In N In N In N In N In N In N In N In N In N In N In N In N In N In N In N In N In N In N In N In N In N Ga Ga N N Ga Ga N N Ga Ga N N Ga Ga N N Ga Ga N N Ga Ga N N Ga Ga N N Ga Ga N N Ga Ga N N Ga Ga N N Ga Ga N N Ga Ga N N Ga Ga N N Ga Ga N N Ga Ga N N Ga Ga N N Ga Ga N N Ga Ga N N Ga Ga N N Ga Ga N N Ga Ga N N Ga Ga N N Ga Ga N N Ga Ga N N", "substrate_atoms": 96, "positions_from_the_learned_potential_A": [[-5.31, 5.55, 7.59], [-5.31, 3.54, 7.3], [-7.08, 2.88, 8.24], [-7.08, 0.72, 8.32], [-3.54, 5.71, 10.42], [-3.54, 3.56, 10.35], [-5.31, 2.89, 11.37], [-5.31, 0.71, 11.38], [-5.31, 0.01, 13.43], [-5.31, 3.57, 13.43], [-7.08, 2.87, 14.45], [-7.08, 0.7, 14.45], [-3.54, 0.01, 16.49], [-3.54, 3.57, 16.49], [-5.31, 2.87, 17.51], [-5.31, 0.7, 17.51], [-5.31, 0.01, 19.56], [-5.31, 3.57, 19.56], [-7.08, 2.87, 20.58], [-7.08, 0.7, 20.58], [-3.54, 0.01, 22.62], [-3.54, 3.57, 22.62], [-5.31, 2.87, 23.65], [-5.31, 0.7, 23.65], [-5.29, 5.71, 25.63], [-5.3, 3.56, 25.65], [-7.1, 2.85, 26.54], [-7.07, 0.7, 26.6], [-3.58, 5.7, 28.69], [-3.59, 3.56, 28.56], [-5.35, 2.77, 29.56], [-5.35, 0.59, 29.92], [-1.77, 5.55, 7.59], [-1.77, 3.54, 7.3], [-3.54, 2.88, 8.24], [-3.54, 0.72, 8.32], [-0.0, 5.71, 10.42], [-0.0, 3.56, 10.35], [-1.77, 2.89, 11.37], [-1.77, 0.71, 11.38], [-1.77, 0.01, 13.43], [-1.77, 3.57, 13.43], [-3.54, 2.87, 14.45], [-3.54, 0.7, 14.45], [-0.0, 0.01, 16.49], [-0.0, 3.57, 16.49], [-1.77, 2.87, 17.51], [-1.77, 0.7, 17.51], [-1.77, 0.01, 19.56], [-1.77, 3.57, 19.56], [-3.54, 2.87, 20.58], [-3.54, 0.7, 20.58], [-0.0, 0.01, 22.62], [-0.0, 3.57, 22.62], [-1.77, 2.87, 23.65], [-1.77, 0.7, 23.65], [-1.71, 0.03, 25.74], [-1.7, 3.58, 25.7], [-3.51, 2.85, 26.58], [-3.56, 0.7, 26.68], [-10.58, 0.11, 29.16], [-0.0, 3.61, 29.03], [-1.95, 2.97, 29.79], [-1.98, 0.84, 29.78], [-8.85, 5.55, 7.59], [-8.85, 3.54, 7.3], [-0.0, 2.88, 8.24], [-0.0, 0.72, 8.32], [-7.08, 5.71, 10.42], [-7.08, 3.56, 10.35], [-8.85, 2.89, 11.37], [-8.85, 0.71, 11.38], [-8.85, 0.01, 13.43], [-8.85, 3.57, 13.43], [-10.62, 2.87, 14.45], [-10.62, 0.7, 14.45], [-7.08, 0.01, 16.49], [-7.08, 3.57, 16.49], [-8.85, 2.87, 17.51], [-8.85, 0.7, 17.51], [-8.85, 0.01, 19.56], [-8.85, 3.57, 19.56], [-10.62, 2.87, 20.58], [-10.62, 0.7, 20.58], [-7.08, 0.01, 22.62], [-7.08, 3.57, 22.62], [-8.85, 2.87, 23.65], [-8.85, 0.7, 23.65], [-8.93, 0.03, 25.71], [-8.93, 3.58, 25.71], [-0.01, 2.89, 26.86], [-10.61, 0.7, 26.95], [-7.02, 5.69, 28.57], [-7.05, 3.55, 28.55], [-8.68, 2.87, 29.71], [-8.54, 0.75, 29.84], [-7.41, 2.78, 48.48], [-4.76, 1.31, 48.48], [-5.59, 2.96, 48.69], [-2.94, 1.14, 48.7], [-7.54, 0.11, 47.23], [-4.88, 3.99, 47.23], [-5.55, 0.11, 47.2], [-2.9, 3.99, 47.2], [-7.53, 2.99, 45.59], [-4.88, 1.11, 45.59], [-5.54, 2.99, 45.61], [-2.88, 1.11, 45.62], [-7.54, 0.13, 44.05], [-4.88, 3.97, 44.05], [-5.55, 0.12, 44.05], [-2.89, 3.98, 44.05], [-7.54, 3.0, 42.49], [-4.88, 1.1, 42.49], [-5.55, 2.98, 42.49], [-2.89, 1.12, 42.49], [-7.54, 0.13, 40.92], [-4.88, 3.97, 40.92], [-5.55, 0.12, 40.92], [-2.89, 3.98, 40.92], [-7.54, 3.0, 39.35], [-4.88, 1.1, 39.35], [-5.55, 2.98, 39.35], [-2.89, 1.12, 39.35], [-7.54, 0.13, 37.79], [-4.88, 3.97, 37.79], [-5.55, 0.12, 37.79], [-2.89, 3.98, 37.79], [-7.53, 2.99, 36.24], [-4.89, 1.1, 36.21], [-5.55, 2.98, 36.22], [-2.9, 1.12, 36.21], [-7.52, 0.12, 34.66], [-4.87, 3.98, 34.7], [-5.54, 0.13, 34.58], [-2.89, 3.99, 34.68], [-7.51, 2.97, 33.11], [-4.88, 1.15, 33.0], [-5.54, 3.01, 33.12], [-2.9, 1.13, 33.05], [-7.73, 0.1, 31.49], [-4.79, 4.06, 31.64], [-5.65, 0.16, 31.33], [-2.81, 4.03, 31.6], [-2.1, 2.78, 48.48], [-10.07, 1.31, 48.48], [-0.28, 2.96, 48.69], [-8.25, 1.14, 48.7], [-2.23, 0.11, 47.23], [-10.19, 3.99, 47.23], [-0.24, 0.11, 47.2], [-8.21, 3.99, 47.2], [-2.22, 2.99, 45.59], [-10.19, 1.11, 45.59], [-0.23, 2.99, 45.61], [-8.19, 1.11, 45.62], [-2.23, 0.13, 44.05], [-10.2, 3.97, 44.05], [-0.24, 0.12, 44.05], [-8.2, 3.98, 44.05], [-2.23, 3.0, 42.49], [-10.2, 1.1, 42.49], [-0.24, 2.98, 42.49], [-8.2, 1.12, 42.49], [-2.23, 0.13, 40.92], [-10.2, 3.97, 40.92], [-0.24, 0.12, 40.92], [-8.2, 3.98, 40.92], [-2.23, 3.0, 39.35], [-10.2, 1.1, 39.35], [-0.24, 2.98, 39.35], [-8.2, 1.12, 39.35], [-2.23, 0.13, 37.79], [-10.2, 3.97, 37.79], [-0.24, 0.12, 37.79], [-8.2, 3.98, 37.79], [-2.23, 2.99, 36.24], [-10.18, 1.1, 36.25], [-0.25, 2.96, 36.26], [-8.19, 1.12, 36.21], [-2.23, 0.14, 34.66], [-10.19, 3.96, 34.77], [-0.23, 0.1, 34.71], [-8.2, 3.97, 34.67], [-2.24, 2.99, 33.13], [-10.16, 1.09, 33.15], [-0.27, 2.91, 33.2], [-8.18, 1.11, 33.1], [-2.08, 0.13, 31.57], [-10.12, 4.1, 31.98], [-0.18, 0.05, 31.7], [-8.28, 3.93, 31.61]], "relaxed_positions_A": [[-5.31, 5.55, 7.59], [-5.31, 3.54, 7.3], [-7.08, 2.88, 8.24], [-7.08, 0.72, 8.32], [-3.54, 5.71, 10.42], [-3.54, 3.56, 10.35], [-5.31, 2.89, 11.37], [-5.31, 0.71, 11.38], [-5.31, 0.01, 13.43], [-5.31, 3.57, 13.43], [-7.08, 2.87, 14.45], [-7.08, 0.7, 14.45], [-3.54, 0.01, 16.49], [-3.54, 3.57, 16.49], [-5.31, 2.87, 17.51], [-5.31, 0.7, 17.51], [-5.31, 0.01, 19.56], [-5.31, 3.57, 19.56], [-7.08, 2.87, 20.58], [-7.08, 0.7, 20.58], [-3.54, 0.01, 22.62], [-3.54, 3.57, 22.62], [-5.31, 2.87, 23.65], [-5.31, 0.7, 23.65], [-5.29, 5.71, 25.64], [-5.31, 3.56, 25.64], [-7.11, 2.85, 26.54], [-7.07, 0.7, 26.6], [-3.59, 5.7, 28.72], [-3.58, 3.56, 28.54], [-5.36, 2.8, 29.58], [-5.36, 0.6, 29.9], [-1.77, 5.55, 7.59], [-1.77, 3.54, 7.3], [-3.54, 2.88, 8.24], [-3.54, 0.72, 8.32], [-0.0, 5.71, 10.42], [-0.0, 3.56, 10.35], [-1.77, 2.89, 11.37], [-1.77, 0.71, 11.38], [-1.77, 0.01, 13.43], [-1.77, 3.57, 13.43], [-3.54, 2.87, 14.45], [-3.54, 0.7, 14.45], [0.0, 0.01, 16.49], [0.0, 3.57, 16.49], [-1.77, 2.87, 17.51], [-1.77, 0.7, 17.51], [-1.77, 0.01, 19.56], [-1.77, 3.57, 19.56], [-3.54, 2.87, 20.58], [-3.54, 0.7, 20.58], [0.0, 0.01, 22.62], [0.0, 3.57, 22.62], [-1.77, 2.87, 23.65], [-1.77, 0.7, 23.65], [-1.71, 0.03, 25.75], [-1.69, 3.58, 25.69], [-3.51, 2.85, 26.58], [-3.56, 0.7, 26.69], [-10.58, 0.12, 29.2], [-0.01, 3.61, 29.05], [-1.99, 2.98, 29.82], [-1.98, 0.83, 29.79], [-8.85, 5.55, 7.59], [-8.85, 3.54, 7.3], [0.0, 2.88, 8.24], [-0.0, 0.72, 8.32], [-7.08, 5.71, 10.42], [-7.08, 3.56, 10.35], [-8.85, 2.89, 11.37], [-8.85, 0.71, 11.38], [-8.85, 0.01, 13.43], [-8.85, 3.57, 13.43], [-10.62, 2.87, 14.45], [-10.62, 0.7, 14.45], [-7.08, 0.01, 16.49], [-7.08, 3.57, 16.49], [-8.85, 2.87, 17.51], [-8.85, 0.7, 17.51], [-8.85, 0.01, 19.56], [-8.85, 3.57, 19.56], [-10.62, 2.87, 20.58], [-10.62, 0.7, 20.58], [-7.08, 0.01, 22.62], [-7.08, 3.57, 22.62], [-8.85, 2.87, 23.65], [-8.85, 0.7, 23.65], [-8.93, 0.02, 25.72], [-8.94, 3.57, 25.7], [-0.01, 2.9, 26.89], [-10.61, 0.71, 26.96], [-7.01, 5.68, 28.58], [-7.08, 3.55, 28.52], [-8.67, 2.88, 29.73], [-8.55, 0.74, 29.86], [-7.4, 2.81, 48.51], [-4.75, 1.34, 48.51], [-5.58, 2.98, 48.72], [-2.93, 1.16, 48.72], [-7.53, 0.13, 47.26], [-4.87, 4.01, 47.25], [-5.54, 0.14, 47.22], [-2.88, 4.01, 47.22], [-7.52, 3.01, 45.61], [-4.86, 1.13, 45.61], [-5.53, 3.01, 45.64], [-2.87, 1.13, 45.64], [-7.53, 0.16, 44.08], [-4.87, 3.99, 44.08], [-5.53, 0.14, 44.08], [-2.88, 4.01, 44.08], [-7.53, 3.02, 42.51], [-4.87, 1.13, 42.51], [-5.53, 3.0, 42.51], [-2.88, 1.14, 42.51], [-7.53, 0.16, 40.94], [-4.87, 3.99, 40.94], [-5.53, 0.14, 40.94], [-2.88, 4.01, 40.94], [-7.53, 3.02, 39.38], [-4.87, 1.13, 39.38], [-5.53, 3.0, 39.38], [-2.88, 1.14, 39.38], [-7.53, 0.16, 37.81], [-4.87, 3.99, 37.81], [-5.53, 0.14, 37.81], [-2.88, 4.01, 37.81], [-7.52, 3.01, 36.26], [-4.88, 1.13, 36.22], [-5.54, 3.0, 36.26], [-2.89, 1.14, 36.24], [-7.51, 0.14, 34.67], [-4.86, 4.01, 34.72], [-5.52, 0.16, 34.61], [-2.88, 4.01, 34.71], [-7.5, 2.98, 33.12], [-4.88, 1.18, 33.0], [-5.53, 3.04, 33.18], [-2.9, 1.15, 33.07], [-7.7, 0.12, 31.5], [-4.83, 4.04, 31.62], [-5.65, 0.2, 31.37], [-2.81, 4.04, 31.62], [-2.09, 2.81, 48.51], [-10.06, 1.34, 48.51], [-0.27, 2.98, 48.72], [-8.24, 1.16, 48.72], [-2.21, 0.13, 47.26], [-10.18, 4.01, 47.25], [-0.23, 0.14, 47.22], [-8.2, 4.01, 47.22], [-2.21, 3.01, 45.61], [-10.17, 1.13, 45.61], [-0.22, 3.01, 45.64], [-8.18, 1.13, 45.64], [-2.22, 0.16, 44.08], [-10.18, 3.99, 44.08], [-0.22, 0.14, 44.08], [-8.19, 4.01, 44.08], [-2.22, 3.02, 42.51], [-10.18, 1.13, 42.51], [-0.22, 3.0, 42.51], [-8.19, 1.14, 42.51], [-2.22, 0.16, 40.94], [-10.18, 3.99, 40.94], [-0.22, 0.14, 40.94], [-8.19, 4.01, 40.94], [-2.22, 3.02, 39.38], [-10.18, 1.13, 39.38], [-0.22, 3.0, 39.38], [-8.19, 1.14, 39.38], [-2.22, 0.16, 37.81], [-10.18, 3.99, 37.81], [-0.22, 0.14, 37.81], [-8.19, 4.01, 37.81], [-2.22, 3.01, 36.26], [-10.17, 1.12, 36.27], [-0.23, 2.98, 36.28], [-8.18, 1.14, 36.24], [-2.23, 0.16, 34.67], [-10.18, 3.98, 34.78], [-0.23, 0.12, 34.73], [-8.19, 3.99, 34.69], [-2.24, 3.02, 33.15], [-10.15, 1.11, 33.17], [-0.26, 2.93, 33.22], [-8.18, 1.13, 33.11], [-2.08, 0.13, 31.59], [-10.12, 4.12, 31.98], [-0.18, 0.07, 31.72], [-8.28, 3.94, 31.63]], "largest_force_eV_per_A": 0.051}, "notes_on_the_results": {"warnings": ["r²SCAN all but closes InN's gap, so its edges are less sure."]}, "run_times": ["structure search with the learned potential PET-MAD and D3 (192 atoms): 556 s on 16 vCPUs (AMD EPYC).", "r²SCAN+rVV10 potentials and edges of a bulk crystal in our DFT code, 2 runs (4 atoms): 4 to 6 s each on 16 vCPUs (AMD EPYC, Intel Xeon).", "HSE06 band edges of a bulk crystal in our DFT code, 2 runs (4 atoms): 6 to 9 s each on 16 vCPUs (AMD EPYC, Intel Xeon).", "r²SCAN+rVV10 relaxation of a slab in our DFT code, 3 runs (96 to 192 atoms): 60 to 1,040 s each on 16 vCPUs (AMD EPYC, Intel Xeon).", "r²SCAN+rVV10 single point of a slab in our DFT code, 3 runs (96 to 192 atoms): 32 to 353 s each on 16 vCPUs (AMD EPYC)."]}